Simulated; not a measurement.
{"series": "Ordered monolayers: R = biphenyl-4-yl; bare monoclinic WO₃(001); 3.69 molecules per nm²", "what_changes": "the head", "about": "These values are gathered from the members' own records, and the series may have further members that aren't given here. A pair of members is compared in the methods that have both. The methods disagree on it if two put it in opposite orders, each by more than any stated margin, and it's otherwise too close to tell if one is within that margin. Signs are counted likewise. A percentage is null where the mean size is within the margin. Agreement between methods doesn't show that they're right.", "quantities": [{"quantity": "the energy of the equation, per molecule, in eV", "methods_and_checks": ["Plane-wave PAW DFT in VASP 6.6.1, at 0 K with no vibrations. rev-vdW-DF2 relaxed the structures, and r²SCAN+rVV10, optB88-vdW and BEEF-vdW are single points on those. These calculations missed our marks against measured monolayers, as their changes of work function are off by 69 to 87%, mostly too negative, and their energies are unchecked. A second, harder search of 55 random layers found a packing over 0.1 eV lower for 3 of them, by up to 0.3 eV (16%). It moved their changes of work function, which depend strongly on the packing, by about 0.14 eV (12%) on average, and by up to 1.6 eV."], "members": [{"member": "R–COOH → RCOO* + H*", "note": "Protons moved as it relaxed. In each cell the molecules have given none to the face, where by the equation they give 2. The values are of the relaxed structure.", "rev-vdW-DF2": -1.9, "r²SCAN+rVV10": -2.04, "optB88-vdW": -2.29, "BEEF-vdW": -1.32}, {"member": "R–PO(OH)₂ → RPO₃H* + H*", "note": "Protons moved as it relaxed. In each cell the molecules have given none to the face, where by the equation they give 2. The values are of the relaxed structure.", "rev-vdW-DF2": -2.59, "r²SCAN+rVV10": -2.78, "optB88-vdW": -2.99, "BEEF-vdW": -1.85}, {"member": "R–SH → RS* + H*", "note": "Protons moved as it relaxed. In each cell the molecules have given none to the face, where by the equation they give 2. The values are of the relaxed structure.", "rev-vdW-DF2": -1.4, "r²SCAN+rVV10": -1.47, "optB88-vdW": -1.74, "BEEF-vdW": -0.94}], "agreement": {"margin": 0.1, "all methods": {"on_each_member's_sign": {"agree": 3, "disagree": 0}, "on_each_pair's_order": {"agree": 3, "disagree": 0}}, "r²SCAN+rVV10 against rev-vdW-DF2": {"on_each_member's_sign": {"agree": 3, "disagree": 0}, "on_each_pair's_order": {"agree": 3, "disagree": 0}, "mean_difference": -0.133, "mean_absolute_difference_as_percent_of_the_mean_size": 6.8, "mean_absolute_difference_in_changes_between_members_as_percent_of_their_mean_size": 10.1}, "optB88-vdW against rev-vdW-DF2": {"on_each_member's_sign": {"agree": 3, "disagree": 0}, "on_each_pair's_order": {"agree": 3, "disagree": 0}, "mean_difference": -0.377, "mean_absolute_difference_as_percent_of_the_mean_size": 19.2, "mean_absolute_difference_in_changes_between_members_as_percent_of_their_mean_size": 5.0}, "BEEF-vdW against rev-vdW-DF2": {"on_each_member's_sign": {"agree": 3, "disagree": 0}, "on_each_pair's_order": {"agree": 3, "disagree": 0}, "mean_difference": 0.593, "mean_absolute_difference_as_percent_of_the_mean_size": 30.2, "mean_absolute_difference_in_changes_between_members_as_percent_of_their_mean_size": 23.5}}}, {"quantity": "the change of work function, in eV", "methods_and_checks": ["Plane-wave PAW DFT in VASP 6.6.1, at 0 K with no vibrations. rev-vdW-DF2 relaxed the structures, and r²SCAN+rVV10, optB88-vdW and BEEF-vdW are single points on those. These calculations missed our marks against measured monolayers, as their changes of work function are off by 69 to 87%, mostly too negative, and their energies are unchecked. A second, harder search of 55 random layers found a packing over 0.1 eV lower for 3 of them, by up to 0.3 eV (16%). It moved their changes of work function, which depend strongly on the packing, by about 0.14 eV (12%) on average, and by up to 1.6 eV."], "members": [{"member": "R–COOH → RCOO* + H*", "note": "Protons moved as it relaxed. In each cell the molecules have given none to the face, where by the equation they give 2. The values are of the relaxed structure.", "rev-vdW-DF2": -2.43, "r²SCAN+rVV10": -2.47, "optB88-vdW": -2.44, "BEEF-vdW": -2.42}, {"member": "R–PO(OH)₂ → RPO₃H* + H*", "note": "Protons moved as it relaxed. In each cell the molecules have given none to the face, where by the equation they give 2. The values are of the relaxed structure.", "rev-vdW-DF2": -2.2, "r²SCAN+rVV10": -2.22, "optB88-vdW": -2.21, "BEEF-vdW": -2.2}, {"member": "R–SH → RS* + H*", "note": "Protons moved as it relaxed. In each cell the molecules have given none to the face, where by the equation they give 2. The values are of the relaxed structure.", "rev-vdW-DF2": -1.99, "r²SCAN+rVV10": -2.02, "optB88-vdW": -1.99, "BEEF-vdW": -1.96}], "agreement": {"margin": 0.3, "all methods": {"on_each_member's_sign": {"agree": 3, "disagree": 0}, "on_each_pair's_order": {"agree": 1, "disagree": 0, "too_close_to_tell": 2}}, "r²SCAN+rVV10 against rev-vdW-DF2": {"on_each_member's_sign": {"agree": 3, "disagree": 0}, "on_each_pair's_order": {"agree": 1, "disagree": 0, "too_close_to_tell": 2}, "mean_difference": -0.03, "mean_absolute_difference_as_percent_of_the_mean_size": 1.4, "mean_absolute_difference_in_changes_between_members_as_percent_of_their_mean_size": null}, "optB88-vdW against rev-vdW-DF2": {"on_each_member's_sign": {"agree": 3, "disagree": 0}, "on_each_pair's_order": {"agree": 1, "disagree": 0, "too_close_to_tell": 2}, "mean_difference": -0.00667, "mean_absolute_difference_as_percent_of_the_mean_size": 0.3, "mean_absolute_difference_in_changes_between_members_as_percent_of_their_mean_size": null}, "BEEF-vdW against rev-vdW-DF2": {"on_each_member's_sign": {"agree": 3, "disagree": 0}, "on_each_pair's_order": {"agree": 1, "disagree": 0, "too_close_to_tell": 2}, "mean_difference": 0.0133, "mean_absolute_difference_as_percent_of_the_mean_size": 0.6, "mean_absolute_difference_in_changes_between_members_as_percent_of_their_mean_size": null}}}]}